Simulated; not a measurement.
{"material": "Fm-3m TbTe(100) on Pn-3m Ag₂O(100)", "family": "metals on semiconductors and insulators", "design": {"substrate": "Ag2O", "film": "TbTe", "fit": 1}, "method": "One abrupt interface between two stoichiometric slabs in vacuum, at 0 K, with the film strained to the substrate. Indices are on the axes of each space group's standard setting. Each crystal was relaxed beforehand in r²SCAN+rVV10 in VASP. The learned potential PET-MAD ranked its faces and endings, and with D3 chose the arrangement, and but for magnetic metals and some other magnets set the film's thinning and inner displacements and each slab's far face, which DFT holds as they are. r²SCAN+rVV10 in our DFT code (PAW, 480 eV, dipole correction) relaxed up to 6 Å on each side of the interface, and the same atoms of each slab alone, for up to three pairs of endings. The values are those of the pair with the highest work of separation less the cost of its two cuts, which is the potential's less what the bare slabs gain in DFT. That pair's bare substrate is then looked up in a table, made once beforehand, of the slabs that this library's calculations relaxed for the same cut of that face. The lowest in the same cell and on the same k-mesh is taken, unless one on another mesh, or in a smaller cell that tiles this one, is clearly lower. Any with more paired anions is passed over. The table's slab is run as it stands, in this cell and on this k-mesh, and here it's 0.27 J/m² lower than the search's own. So the work of separation, the substrate's bare levels and the dipole are that slab's. The bare film is the search's own, and may not be its lowest. The field that carries the joined cell's band edges to the interface is still fitted with the search's own slab. Band edges are those of the unstrained bulk crystals in HSE06, plus any spin–orbit shift, lined up by the atoms' potentials in each slab's middle, and followed to the interface along any field there. The spin–orbit shifts of Ag₂O are HSE06's own, on that build. They're how far the whole zone's edges move, against the mean potential, when the coupling is turned on.", "check_against_measurements": {"summary": "The barriers were compared with published measurements on 249 pairs, whatever face was measured and with a pair's two barriers related by its measured gap, and were 0.45 eV off for electrons and 0.53 for holes (root mean square), with the largest misses on wide gaps. Their differences between two substrates under one metal beat predicting none, though for electrons only narrowly without the gaps of over 5 eV, but those between two metals on one substrate didn't: they were 0.44 eV off against 0.38, though 70% of those measured at 0.2 eV or more had the right sign. The works were compared with those of 62 pairs, mostly from liquid drops on ceramics or glass and then raised by 28% (the median by which the solid metals' calculated surface energies exceed their liquids' measured surface tensions), and were 0.76 J/m² too high on average, most of all on nitrides, SiC and diamond, and their differences were worse than predicting none (1.04 against 0.54 J/m²). The dipole is unchecked. Where two metals' barriers were calculated to differ by 0.65 eV or more, the measured difference was typically a third of that, so a ranking of metals is the calculation's, and may not hold in real contacts. The 25 electron barriers that were calculated at 0.6 eV or less, with 1.5 eV or more for holes, were 0.5 eV too low on average. About a fifth of the library was added after this comparison: most of its magnets, ordered alloys and semimetals, every crystal of over 24 atoms, and those with Pr, Nd or a noble gas. Eleven electron barriers with those metals, seven of them Cr's, were then 0.77 eV off, or 0.43 without Cr on BN, which was 2.2 eV too low. Three more were stopped unfinished.", "properties": {"electron barrier": {"bar": "missed, with an error in a change of substrate of 0.63 eV, against a bar of 0.40 and 1.31 for predicting no change", "least_change_taken_as_resolved": "0.65 eV"}, "hole barrier": {"bar": "missed, with an error in a change of substrate of 0.80 eV, against a bar of 0.40 and 1.71 for predicting no change", "least_change_taken_as_resolved": "0.8 eV"}}, "failed": {"a barrier's change between two metals on one substrate": "an error of 0.44 eV, against a bar of 0.40 and 0.38 for predicting no change", "work of separation": "an error in a change of 1.04 J/m², against a bar of 0.45 and 0.54 for predicting no change"}}, "known_limit": "Against measurements of liquid metals on crystals with a gap, this method's works of separation did worse than predicting no change. They are those of ideal, clean faces, and can be many times the measured ones, above all on diamond, SiC and nitrides. Where our DFT code holds a lanthanide's 4f shell in the core, it uses pslibrary's PAW files with an added f projector. That projector was set by agreement with VASP, so a repeat in VASP isn't wholly independent.", "warnings": ["The 4f electrons of Tb are held in the core, as for a trivalent atom, by pslibrary's PAW files with an added f projector that was set by agreement with VASP.", "Nothing tests how far the two crystals would react in time, or whether this interface could be grown. Other faces, endings or oxygen contents can give very different values."], "caution": "Some of these results are doubtful; see the notes after them.", "substrate": {"formula": "Ag2O", "space_group": "Pn-3m", "lattice_lengths_A": [4.729, 4.729, 4.729], "face": "(100)", "cells_in_the_ending": 1, "outer_planes_before_relaxing": "Ag, O at 1.2 Å, Ag₂ at 2.4 Å (the cut goes through a plane of Ag₂, and leaves it partly filled, with Ag)", "on_the_relaxed_bare_face": "each element's outermost atom lies at a depth of 0.0 Å for Ag and 0.0 Å for O", "hse06_gap_eV": 1.01, "r2scan_rvv10_gap_without_spin_orbit_coupling_eV": 0.24, "spin_orbit_coupling_included": true, "bare_ionisation_energy_eV": 6.3, "bare_electron_affinity_eV": 5.29}, "film": {"formula": "TbTe", "space_group": "Fm-3m", "lattice_lengths_A": [6.145, 6.145, 6.145], "face": "(100)", "cells_in_the_ending": 1, "outer_planes_before_relaxing": "TbTe, TbTe at 3.1 Å", "on_the_relaxed_bare_face": "each element's outermost atom lies at a depth of 0.0 Å for Te and 0.8 Å for Tb", "note": "The lattice lengths are the unstrained crystal's, and the bare levels the strained film's.", "bare_work_function_eV": 3.45}, "fit": "5 cells of TbTe(100) on 4 of Ag₂O(100), with [031] along [010], in 89.4 Å² and 160 atoms; the film is strained by −2.7% and −2.7% in the plane and +0.6% along its normal", "values": {"electron_barrier_eV": -0.06, "hole_barrier_eV": 1.07, "work_of_separation_J_per_m2": 3.26, "shortest_distance_across_A": 2.03, "interface_dipole_eV": -1.77}, "standard_errors": {"electron_barrier_eV": 0.2, "hole_barrier_eV": 0.2, "interface_dipole_eV": 0.2}, "definitions": {"electron_barrier_eV": "The substrate's conduction edge less the Fermi level.", "hole_barrier_eV": "The Fermi level less the substrate's valence edge.", "work_of_separation_J_per_m2": "The energy to part the interface into two relaxed slabs, with the film still strained.", "shortest_distance_across_A": "The shortest distance between an atom of the substrate and one of the film.", "interface_dipole_eV": "How far joining raises the film's levels against the substrate's, from where a common vacuum level puts them.", "standard_errors": "Rough allowances for tied endings, a field in a slab, charge in r²SCAN's bands or a semimetal's gap on the k-mesh. They aren't statistical, and leave out the method's own error."}, "search": ["the learned potential PET-MAD, with D3's dispersion, relaxed 32 placings, and has a work of separation of 2.81 J/m² for this one, against its own bare slabs", "Ag₂O ends, before relaxing and in one cell of its face, in Ag, O at 1.2 Å, Ag₂ at 2.4 Å (the cut goes through a plane of Ag₂, and leaves it partly filled, with Ag)", "TbTe ends, before relaxing and in one cell of its face, in TbTe, TbTe at 3.1 Å", "the potential has no spin, and was given Y in place of Tb"], "other_endings": [], "bonding": "shortest distance across 2.03 Å (Tb–O, the film's atom first); contacts within 1.17 times their covalent radii and 0.7 Å of both atoms' shortest: Tb–O 10.1 per nm² at 2.03–2.17 Å, Te–Ag 1.1 per nm² at 2.71 Å, Tb–Ag 4.5 per nm² at 3.12–3.38 Å", "structure": {"cell_A": [[9.457, 0.0, 0.0], [0.0, 9.457, 0.0], [0.0, 0.0, 48.0]], "symbols": "Ag O Ag Ag O Ag Ag O Ag Ag O Ag Ag O Ag Ag O Ag Ag O Ag Ag O Ag Ag O Ag Ag O Ag Ag O Ag Ag O Ag Ag O Ag Ag O Ag Ag O Ag Ag O Ag Ag O Ag Ag O Ag Ag O Ag Ag O Ag Ag O Ag Ag O Ag Ag O Ag Ag O Ag Ag O Ag Ag O Ag Ag O Ag Ag O Ag Ag O Ag Ag O Ag Ag O Ag Ag O Ag Ag O Ag Ag O Ag Ag O Ag Ag O Ag Ag O Ag Ag O Ag Ag O Ag Ag O Ag Tb Te Tb Te Tb Te Tb Te Tb Te Tb Te Tb Te Tb Te Tb Te Tb Te Tb Te Tb Te Tb Te Tb Te Tb Te Tb Te Tb Te Tb Te Tb Te Tb Te", "substrate_atoms": 120, "positions_from_the_learned_potential_A": [[3.58, 1.17, 6.67], [2.06, 2.69, 6.89], [1.12, 1.4, 8.16], [3.35, 3.62, 8.16], [0.0, 0.01, 9.25], [3.56, 1.18, 10.48], [1.18, 3.56, 10.47], [2.36, 2.36, 11.66], [1.18, 1.18, 12.84], [3.55, 3.55, 12.84], [0.0, 0.0, 14.03], [3.55, 1.18, 15.21], [1.18, 3.55, 15.21], [2.36, 2.36, 16.39], [1.18, 1.18, 17.57], [3.55, 3.55, 17.57], [0.0, 0.0, 18.75], [3.55, 1.18, 19.94], [1.18, 3.55, 19.94], [2.36, 2.36, 21.12], [1.18, 1.18, 22.3], [3.55, 3.55, 22.3], [0.0, 0.0, 23.48], [3.34, 1.17, 24.58], [0.98, 3.39, 24.75], [1.99, 2.04, 25.96], [0.72, 0.62, 26.97], [3.46, 3.57, 26.59], [9.04, 8.6, 28.21], [3.93, 1.13, 28.42], [3.58, 5.9, 6.67], [2.06, 7.42, 6.89], [1.12, 6.13, 8.16], [3.35, 8.35, 8.16], [0.0, 4.74, 9.25], [3.56, 5.9, 10.48], [1.18, 8.29, 10.47], [2.36, 7.09, 11.66], [1.18, 5.91, 12.84], [3.55, 8.28, 12.84], [0.0, 4.73, 14.03], [3.55, 5.91, 15.21], [1.18, 8.28, 15.21], [2.36, 7.09, 16.39], [1.18, 5.91, 17.57], [3.55, 8.28, 17.57], [0.0, 4.73, 18.75], [3.55, 5.91, 19.94], [1.18, 8.28, 19.94], [2.36, 7.09, 21.12], [1.18, 5.91, 22.3], [3.55, 8.28, 22.3], [0.0, 4.73, 23.48], [3.38, 5.82, 24.65], [1.17, 8.2, 24.64], [2.23, 7.0, 25.93], [0.73, 5.68, 26.75], [3.93, 8.52, 26.3], [8.59, 5.34, 28.46], [2.16, 7.68, 28.3], [8.31, 1.17, 6.67], [6.78, 2.69, 6.89], [5.85, 1.4, 8.16], [8.07, 3.62, 8.16], [4.73, 0.01, 9.25], [8.29, 1.18, 10.48], [5.91, 3.56, 10.47], [7.09, 2.36, 11.66], [5.91, 1.18, 12.84], [8.28, 3.55, 12.84], [4.73, 0.0, 14.03], [8.28, 1.18, 15.21], [5.91, 3.55, 15.21], [7.09, 2.36, 16.39], [5.91, 1.18, 17.57], [8.28, 3.55, 17.57], [4.73, 0.0, 18.75], [8.28, 1.18, 19.94], [5.91, 3.55, 19.94], [7.09, 2.36, 21.12], [5.91, 1.18, 22.3], [8.28, 3.55, 22.3], [4.73, 0.0, 23.48], [8.24, 1.17, 24.71], [5.77, 3.38, 24.74], [7.04, 2.23, 26.01], [6.24, 0.42, 27.14], [8.06, 3.91, 26.84], [2.04, 0.42, 29.16], [5.73, 3.08, 28.09], [8.31, 5.9, 6.67], [6.78, 7.42, 6.89], [5.85, 6.13, 8.16], [8.07, 8.35, 8.16], [4.73, 4.74, 9.25], [8.29, 5.9, 10.48], [5.91, 8.29, 10.47], [7.09, 7.09, 11.66], [5.91, 5.91, 12.84], [8.28, 8.28, 12.84], [4.73, 4.73, 14.03], [8.28, 5.91, 15.21], [5.91, 8.28, 15.21], [7.09, 7.09, 16.39], [5.91, 5.91, 17.57], [8.28, 8.28, 17.57], [4.73, 4.73, 18.75], [8.28, 5.91, 19.94], [5.91, 8.28, 19.94], [7.09, 7.09, 21.12], [5.91, 5.91, 22.3], [8.28, 8.28, 22.3], [4.73, 4.73, 23.48], [8.04, 5.66, 24.57], [5.91, 8.05, 24.43], [6.65, 6.6, 25.68], [5.23, 5.63, 27.03], [8.1, 7.92, 26.4], [1.87, 4.44, 28.74], [5.06, 7.92, 28.64], [1.05, 6.6, 40.5], [2.0, 9.44, 41.33], [2.0, 9.43, 38.23], [1.05, 6.6, 37.47], [1.06, 6.54, 34.34], [1.99, 9.41, 34.54], [2.09, 9.44, 31.05], [1.08, 6.56, 31.32], [2.94, 2.81, 40.5], [3.89, 5.65, 41.33], [3.89, 5.65, 38.23], [2.94, 2.81, 37.47], [2.92, 2.82, 34.48], [3.9, 5.65, 34.85], [3.68, 5.01, 29.46], [2.87, 2.92, 31.55], [6.72, 4.71, 40.5], [7.67, 7.54, 41.33], [7.67, 7.54, 38.23], [6.72, 4.71, 37.47], [6.72, 4.74, 34.21], [7.7, 7.54, 34.79], [8.05, 7.36, 29.42], [6.66, 4.73, 31.23], [8.62, 0.92, 40.5], [0.11, 3.76, 41.33], [0.11, 3.76, 38.23], [8.61, 0.92, 37.47], [8.61, 0.91, 34.19], [0.06, 3.74, 34.78], [0.16, 4.04, 29.78], [8.64, 1.01, 31.14], [4.83, 8.49, 40.5], [5.78, 1.87, 41.33], [5.78, 1.87, 38.23], [4.83, 8.49, 37.47], [4.86, 8.47, 34.35], [5.78, 1.88, 34.38], [5.74, 1.81, 31.02], [5.02, 8.32, 31.4]], "relaxed_positions_A": [[3.58, 1.17, 6.67], [2.06, 2.69, 6.89], [1.12, 1.4, 8.16], [3.35, 3.62, 8.16], [0.0, 0.01, 9.25], [3.56, 1.18, 10.48], [1.18, 3.56, 10.47], [2.36, 2.36, 11.66], [1.18, 1.18, 12.84], [3.55, 3.55, 12.84], [0.0, 0.0, 14.03], [3.55, 1.18, 15.21], [1.18, 3.55, 15.21], [2.36, 2.36, 16.39], [1.18, 1.18, 17.57], [3.55, 3.55, 17.57], [0.0, 0.0, 18.75], [3.55, 1.18, 19.94], [1.18, 3.55, 19.94], [2.36, 2.36, 21.12], [1.18, 1.18, 22.3], [3.55, 3.55, 22.3], [0.0, 0.0, 23.48], [3.45, 1.2, 24.58], [1.13, 3.37, 24.57], [2.21, 2.19, 25.86], [0.46, 0.9, 26.56], [3.44, 3.85, 26.62], [9.57, 7.72, 28.43], [3.73, 1.23, 27.9], [3.58, 5.9, 6.67], [2.06, 7.42, 6.89], [1.12, 6.13, 8.16], [3.35, 8.35, 8.16], [0.0, 4.74, 9.25], [3.56, 5.9, 10.48], [1.18, 8.29, 10.47], [2.36, 7.09, 11.66], [1.18, 5.91, 12.84], [3.55, 8.28, 12.84], [0.0, 4.73, 14.03], [3.55, 5.91, 15.21], [1.18, 8.28, 15.21], [2.36, 7.09, 16.39], [1.18, 5.91, 17.57], [3.55, 8.28, 17.57], [0.0, 4.73, 18.75], [3.55, 5.91, 19.94], [1.18, 8.28, 19.94], [2.36, 7.09, 21.12], [1.18, 5.91, 22.3], [3.55, 8.28, 22.3], [0.0, 4.73, 23.48], [3.38, 5.86, 24.57], [1.07, 8.17, 24.65], [2.12, 6.91, 25.84], [0.6, 5.44, 26.41], [3.96, 8.37, 26.14], [9.36, 4.38, 28.38], [2.9, 6.29, 27.97], [8.31, 1.17, 6.67], [6.78, 2.69, 6.89], [5.85, 1.4, 8.16], [8.07, 3.62, 8.16], [4.73, 0.01, 9.25], [8.29, 1.18, 10.48], [5.91, 3.56, 10.47], [7.09, 2.36, 11.66], [5.91, 1.18, 12.84], [8.28, 3.55, 12.84], [4.73, 0.0, 14.03], [8.28, 1.18, 15.21], [5.91, 3.55, 15.21], [7.09, 2.36, 16.39], [5.91, 1.18, 17.57], [8.28, 3.55, 17.57], [4.73, 0.0, 18.75], [8.28, 1.18, 19.94], [5.91, 3.55, 19.94], [7.09, 2.36, 21.12], [5.91, 1.18, 22.3], [8.28, 3.55, 22.3], [4.73, 0.0, 23.48], [8.14, 1.25, 24.5], [5.82, 3.55, 24.73], [6.91, 2.25, 25.84], [6.21, 0.48, 27.12], [8.3, 3.27, 26.97], [1.51, 1.18, 28.56], [5.72, 3.18, 28.02], [8.31, 5.9, 6.67], [6.78, 7.42, 6.89], [5.85, 6.13, 8.16], [8.07, 8.35, 8.16], [4.73, 4.74, 9.25], [8.29, 5.9, 10.48], [5.91, 8.29, 10.47], [7.09, 7.09, 11.66], [5.91, 5.91, 12.84], [8.28, 8.28, 12.84], [4.73, 4.73, 14.03], [8.28, 5.91, 15.21], [5.91, 8.28, 15.21], [7.09, 7.09, 16.39], [5.91, 5.91, 17.57], [8.28, 8.28, 17.57], [4.73, 4.73, 18.75], [8.28, 5.91, 19.94], [5.91, 8.28, 19.94], [7.09, 7.09, 21.12], [5.91, 5.91, 22.3], [8.28, 8.28, 22.3], [4.73, 4.73, 23.48], [7.93, 6.1, 24.51], [6.35, 8.37, 24.59], [7.53, 6.04, 26.95], [5.39, 5.77, 26.91], [8.28, 8.2, 26.52], [2.7, 4.02, 28.98], [4.82, 8.1, 28.64], [1.41, 6.07, 40.41], [2.35, 8.91, 41.24], [2.35, 8.9, 38.13], [1.4, 6.07, 37.37], [1.38, 6.09, 34.21], [2.36, 8.9, 34.75], [1.59, 8.72, 29.45], [1.42, 6.02, 31.29], [3.3, 2.29, 40.41], [4.24, 5.12, 41.24], [4.25, 5.12, 38.13], [3.3, 2.29, 37.37], [3.29, 2.3, 34.3], [4.25, 5.15, 34.58], [4.11, 4.75, 30.26], [3.45, 1.78, 31.4], [7.08, 4.18, 40.41], [8.03, 7.02, 41.24], [8.03, 7.01, 38.13], [7.08, 4.18, 37.37], [7.08, 4.19, 34.09], [7.99, 7.02, 34.72], [8.23, 6.14, 28.95], [7.08, 3.9, 31.09], [8.97, 0.39, 40.41], [0.46, 3.23, 41.24], [0.46, 3.23, 38.13], [8.97, 0.39, 37.37], [8.98, 0.4, 34.23], [0.44, 3.25, 34.71], [0.97, 2.99, 29.61], [8.98, 0.55, 31.31], [5.19, 7.96, 40.41], [6.14, 1.34, 41.24], [6.14, 1.34, 38.13], [5.19, 7.96, 37.37], [5.18, 7.99, 34.05], [6.14, 1.35, 34.69], [6.15, 1.06, 30.26], [5.79, 7.54, 31.11]], "largest_force_eV_per_A": 0.049}, "notes_on_the_results": {"warnings": ["Ag₂O's bare levels, and so the dipole, are those of its partly filled plane, and may be far from a real surface's. So may the line-up, where the crystals hardly bond.", "The Fermi level has reached r²SCAN's own conduction band, whose carriers hold it back, so the barriers are less sure. The edges are read just behind the relaxed atoms.", "A negative barrier's size isn't reliable, since the edges were corrected after the charge had settled, and the k-mesh misses the band's extremum. It means that there is little or no barrier, and that the other is about the gap.", "The joined cell has rearranged, moving an atom of Ag in Ag₂O by 3.8 Å and an atom of Tb in TbTe by 2.5 Å, and another search could end elsewhere.", "The crystals have begun to react or mix, and the values include that. These atoms have lost at least half of their shortest bonds to their own crystal, and are bonded to the other: 1 O of Ag₂O (from Ag to Tb), 2 Ag of Ag₂O (from O to Tb) and 1 Ag of Ag₂O (from O to Te).", "Alone, the slab of Ag₂O has rearranged, moving an atom of Ag by 2.0 Å. Its bare levels are that slab's, and the work is measured against it.", "In the joined cell, through much of the slab of TbTe, some distances between neighbours have changed by about 0.3 Å beyond any strain, so it may no longer have the structure that is named.", "The method joins the film to the table's slab again only where under 0.5 J/m² of work is left, so this joined cell is the search's own, and may not be the lowest. A lower one would have a higher work, and could have another line-up and dipole.", "The comparison with measurements had each search's own bare slabs and joined cell, so it doesn't test a work that is found this way.", "The comparison with measurements had no search of the whole zone, and took every spin–orbit shift from r²SCAN, so it doesn't test how the edges of Ag₂O are found here."]}, "run_times": ["structure search with the learned potential PET-MAD and D3 (160 atoms): 349 s on 16 vCPUs (Intel Xeon).", "r²SCAN+rVV10 potentials and edges of a bulk crystal in our DFT code (6 atoms): 4 s on 16 vCPUs (AMD EPYC).", "HSE06 band edges of a bulk crystal in our DFT code (6 atoms): 6 s on 16 vCPUs (AMD EPYC).", "r²SCAN+rVV10 relaxation of a slab in our DFT code, 4 runs (40 to 160 atoms): 48 to 3,838 s each on 16 vCPUs (Intel Xeon).", "r²SCAN+rVV10 single point of a slab in our DFT code (160 atoms): 387 s on 60 vCPUs (AMD EPYC).", "r²SCAN+rVV10 single point of a slab in our DFT code, 2 runs (40 to 120 atoms): 42 to 371 s each on 16 vCPUs (Intel Xeon).", "r²SCAN+rVV10 single point of the table's slab in our DFT code (120 atoms): 406 s on 16 vCPUs (Intel Xeon).", "HSE06 band edges of Ag₂O, at listed points and over the zone, in our DFT code (6 atoms): 10 s on 16 vCPUs (AMD EPYC).", "HSE06 band edges of Ag₂O over the zone, without and with spin–orbit coupling, each started from r²SCAN, in our DFT code (6 atoms): 138 s on 16 vCPUs (Intel Xeon)."]}